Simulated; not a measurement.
{"series": "Thermal ALD from MoCl5 and SiH3Cl", "what_changes": "the film or its face", "about": "These values are gathered from the members' own records, and the series may have further members that aren't given here. A pair of members is compared in the methods that have both. The methods disagree on it if two put it in opposite orders, each by more than any stated margin, and it's otherwise too close to tell if one is within that margin. Signs are counted likewise. A percentage is null where the mean size is within the margin. Agreement between methods doesn't show that they're right.", "quantities": [{"quantity": "the width of the film's window of self-limited growth up to 400 °C, in K (25 for each temperature in it)", "methods_and_checks": ["Our own mean-field simulations of thermal ALD on one face of the film, every 25 °C from 50 to 650 °C, with rate constants from plane-wave DFT: rev-vdW-DF2's structures and vibrations, and each functional's single points. Doses are 10 Pa of the precursor for 2 s and 100 Pa of each co-reactant for 10 s. optB88-vdW is close kin to rev-vdW-DF2, and RPBE has no dispersion, which can give a molecule a false barrier to landing. The model has only the film's own surface and buries free carbon only where a quantity says so, so it can miss the decomposition that ends a real window. It assumes that by-products never return, so that an uphill cycle can run, that a dose of Si or B limits itself, and that just one layer of a compound film can react in a cycle, and mixes freely. It also assumes that H and a co-reactant's own species don't crowd the precursor's, though in DFT's layers they do. Many windows rest on that, so a note gives rev-vdW-DF2's value with shared crowding where it differs. Each cycle has its own list of steps, whose choice can change a carbon-bearing precursor's growth hundreds of times, and decide whether there is any. A full layer can jam, since a step's products need their whole size in it, which can give a false lack of growth. Growth can be very sensitive to those sizes: making one residue 7% smaller cut one cycle's a hundredfold, and giving fragments that differ only in H their own sizes, in place of one, moved some onsets by over 200 K, in several functionals alike. Growth counts as the film's where it's near its composition, the precursor doesn't go on depositing with its residues, and no one foreign solid stays favoured, with over one atom a nm² of its foreign elements on the face, through all the doses (in unlimited growth, the precursor's) of the last cycle, or of most of the last ones where they swing. One usually is after some dose, so a real film may be impure. Growth doesn't count as self-limited where a longer dose of the precursor, or of a co-reactant with Al or Zn, was found to raise the deposit steeply, to several layers. All four functionals put every checked deposition from a halide, a carbonyl or RuO4 too far uphill, by about half of its enthalpy's mean size, so a lack of growth, or etching, may be false even where they agree. This model missed our pass mark against published processes (70% of each outcome right, and temperatures within 50 K, better than guessing their median and 75% in order). So did an earlier version, whose cases guided its changes. It ran at its own doses, on flat faces, and is fitted to no case, but wasn't built blind to any. Growth counted, self-limited or not, at any temperature that the paper tried, unless one foreign solid stayed favoured. The figures are rev-vdW-DF2's. Its new cases are too few for a pass. Of 6 processes that grew the metal, it grew it in 3, but all of those are just old cases with one more dose. In 6 that grew an oxide or a nitride, it grew no metal, but nothing else either. For 7 precursors, its temperatures of decomposition were a mean 219 K from the published ones (42% of the absolute temperature; +162 K with its sign), or 120 K (23%; +40 K) if their carbon can become graphite, against 85 K for guessing their median. Many of the published ones are only upper bounds, and one is disputed. On the old cases, which are no test of the changes, it grew the metal in 19 of the 24 that did (RPBE in 4, and rev-vdW-DF2 in 2 if every adsorbate crowds every other), and wrongly in 3 of the 11 that didn't. It was off by 78 K (16%; +58 K) in 18 lowest reported temperatures of growth, against 47 K for guessing, and by 267 K (50%; +255 K) in 8 of decomposition, or 126 K (24%; +37 K) with graphite, against 86 K. Temperatures outside 50 to 650 °C count as those ends, and without graphite 9 of the 15 precursors didn't decompose below 650 °C. Most of the processes that grew the metal burn the ligands of Ru, Rh or Ir, and none confirms the model's growth from a chloride, or of a silicide or an aluminide. The model also missed our pass mark on published processes for Co, Cu, Ni, Pt, W and four nitrides, with no silicide or aluminide among them. They were listed beforehand, but the model was then changed after runs on closely related cycles, and a few weren't calculated. In rev-vdW-DF2 it grew the metal in 13 of 15 that did (7 if every adsorbate crowds every other, and 4 in RPBE), though two of those were only a Cu precursor's own decomposition. The count stayed at 13 until more of nitrogen's steps were added, which made it 14, but that came after these results had been seen, so the gain is no test. It grew the metal in just 2 of 12 more that had been set aside as poorer tests. It grew a conducting nitride in 2 of 10 that did, and only from 450 °C. Of 28 that gave an oxide, another nitride or nothing, it wrongly grew the conductor in 11 (4 with that crowding), and nothing in 14. With O₂ or O₃ as the only co-reactant, all 12 processes of Co, Cu, Ni and W really gave oxides, but it gave the metal in 7. It was off by a mean 122 K (23% of the absolute temperature; +89 K with its sign) in 11 lowest reported temperatures of growth, most of all on the nitrides, against 79 K for guessing their median. In 11 temperatures of decomposition, many only bounds and none on Cu or Ni, it was off by 264 K (51%; +264 K), or 135 K (26%; +84 K) with graphite, against 66 K. Those figures count as 650 °C the 2 that didn't grow below that, and the 7 that didn't decompose (1 with graphite)."], "members": [{"member": "Mo₃Si(110)", "note": "MoCl4 leaves as fast as its vapour pressure in the model allows at 75 °C in optB88-vdW. That rate is an upper bound, and the pressure can be several powers of ten off, so any etching, onset or end of growth there is unsure. At 150 °C in RPBE the cycles don't settle, but swing, and their mean is given. Such swings need the model's uniform layer, and may not be real. Up to 400 °C the film is etched as MoCl4 in only some functionals (400 °C in rev-vdW-DF2; 400 °C in optB88-vdW; 150 to 400 °C in RPBE), so that may be their error. In rev-vdW-DF2 at 50 to 400 °C a dose converts or removes nearly all of the main solid in the one layer within reach, so with a deeper reach it might go on.", "rev-vdW-DF2": 0.0, "r²SCAN+rVV10": 0.0, "optB88-vdW": 0.0, "RPBE": 0.0}, {"member": "Mo₅Si₃(110)", "note": "MoCl4 leaves as fast as its vapour pressure in the model allows at 50 to 75 °C in optB88-vdW. That rate is an upper bound, and the pressure can be several powers of ten off, so any etching, onset or end of growth there is unsure. In rev-vdW-DF2 at 200 to 400 °C a dose converts or removes nearly all of the main solid in the one layer within reach, so with a deeper reach it might go on.", "rev-vdW-DF2": 0.0, "r²SCAN+rVV10": 0.0, "optB88-vdW": 0.0, "RPBE": 0.0}, {"member": "hexagonal MoSi₂(10-11)", "note": "MoCl4 leaves as fast as its vapour pressure in the model allows at 50 °C in optB88-vdW. That rate is an upper bound, and the pressure can be several powers of ten off, so any etching, onset or end of growth there is unsure. In rev-vdW-DF2 at 100 and 150 to 400 °C a dose converts or removes nearly all of the main solid in the one layer within reach, so with a deeper reach it might go on. Near or below the simulated amounts of Cl*, DFT's layers rebuild the face or react, so their saturation is unsure, and a real face may go on reacting.", "rev-vdW-DF2": 0.0, "r²SCAN+rVV10": 0.0, "optB88-vdW": 0.0, "RPBE": 0.0}, {"member": "tetragonal MoSi₂(110)", "note": "With shared crowding, 25 K. At 375 °C rev-vdW-DF2 favours solid MoCl2 after MoCl5, by 0.45 eV an atom. The model keeps such atoms on top, for another dose to remove, so a real film may be less pure, or that solid. MoCl4 leaves as fast as its vapour pressure in the model allows at 50 to 75 °C in optB88-vdW. That rate is an upper bound, and the pressure can be several powers of ten off, so any etching, onset or end of growth there is unsure. Up to 400 °C the film is etched as MoCl4 in only some functionals (375 to 400 °C in RPBE), so that may be their error. In rev-vdW-DF2 at 100 to 400 °C a dose converts or removes nearly all of the main solid in the one layer within reach, so with a deeper reach it might go on.", "rev-vdW-DF2": 100.0, "r²SCAN+rVV10": 0.0, "optB88-vdW": 100.0, "RPBE": 0.0}, {"member": "tetragonal MoSi₂(112)", "note": "In rev-vdW-DF2 at 200 to 400 °C a dose converts or removes nearly all of the main solid in the one layer within reach, so with a deeper reach it might go on. Near or below the simulated amounts of Cl* and Si*, DFT's layers rebuild the face or react, so their saturation is unsure, and a real face may go on reacting.", "rev-vdW-DF2": 0.0, "r²SCAN+rVV10": 0.0, "optB88-vdW": 0.0, "RPBE": 0.0}], "agreement": {"margin": 25.0, "all methods but RPBE": {"on_each_member's_sign": {"agree": 0, "disagree": 0, "too_close_to_tell": 5}, "on_each_pair's_order": {"agree": 0, "disagree": 0, "too_close_to_tell": 10}}, "all methods": {"on_each_member's_sign": {"agree": 0, "disagree": 0, "too_close_to_tell": 5}, "on_each_pair's_order": {"agree": 0, "disagree": 0, "too_close_to_tell": 10}}, "r²SCAN+rVV10 against rev-vdW-DF2": {"on_each_member's_sign": {"agree": 0, "disagree": 0, "too_close_to_tell": 5}, "on_each_pair's_order": {"agree": 0, "disagree": 0, "too_close_to_tell": 10}, "mean_difference": -20.0, "mean_absolute_difference_as_percent_of_the_mean_size": null, "mean_absolute_difference_in_changes_between_members_as_percent_of_their_mean_size": 100.0}, "optB88-vdW against rev-vdW-DF2": {"on_each_member's_sign": {"agree": 1, "disagree": 0, "too_close_to_tell": 4}, "on_each_pair's_order": {"agree": 4, "disagree": 0, "too_close_to_tell": 6}, "mean_difference": 0.0, "mean_absolute_difference_as_percent_of_the_mean_size": null, "mean_absolute_difference_in_changes_between_members_as_percent_of_their_mean_size": 0.0}, "RPBE against rev-vdW-DF2": {"on_each_member's_sign": {"agree": 0, "disagree": 0, "too_close_to_tell": 5}, "on_each_pair's_order": {"agree": 0, "disagree": 0, "too_close_to_tell": 10}, "mean_difference": -20.0, "mean_absolute_difference_as_percent_of_the_mean_size": null, "mean_absolute_difference_in_changes_between_members_as_percent_of_their_mean_size": 100.0}}}]}